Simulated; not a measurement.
{"series": "The 180° wall on (10-10), the zigzag inversion boundary IDB*, in bulk AlP that is strained across its polar axis", "what_changes": "the biaxial strain", "about": "These values are gathered from the members' own records, and the series may have further members that aren't given here. A pair of members is compared in the methods that have both. The methods disagree on it if two put it in opposite orders, each by more than any stated margin, and it's otherwise too close to tell if one is within that margin. Signs are counted likewise. A percentage is null where the mean size is within the margin. Agreement between methods doesn't show that they're right.", "quantities": [{"quantity": "the wall's energy, in mJ/m²", "methods_and_checks": ["Plane-wave PAW DFT at 0 K in the DFT code. r²SCAN+rVV10, r²SCAN and PBEsol each have their own structures, and the LDA and HSE06 are single points on the first's, scaled to their own lattices. No directly measured wall energy was found to check these against."], "members": [{"member": "−3%", "r²SCAN+rVV10": 256.9, "r²SCAN": 243.3, "PBEsol": 237.2, "LDA": 250.9, "HSE06": 242.2}, {"member": "0%", "r²SCAN+rVV10": 212.6, "r²SCAN": 201.2, "PBEsol": 196.2, "LDA": 207.9, "HSE06": 200.6}, {"member": "+3%", "r²SCAN+rVV10": 170.2, "r²SCAN": 161.0, "PBEsol": 155.4, "LDA": 165.2, "HSE06": 160.3}], "agreement": {"margin": 2.0, "all methods": {"on_each_member's_sign": {"agree": 3, "disagree": 0}, "on_each_pair's_order": {"agree": 3, "disagree": 0}}, "r²SCAN against r²SCAN+rVV10": {"on_each_member's_sign": {"agree": 3, "disagree": 0}, "on_each_pair's_order": {"agree": 3, "disagree": 0}, "mean_difference": -11.4, "mean_absolute_difference_as_percent_of_the_mean_size": 5.3, "mean_absolute_difference_in_changes_between_members_as_percent_of_their_mean_size": 5.1}, "PBEsol against r²SCAN+rVV10": {"on_each_member's_sign": {"agree": 3, "disagree": 0}, "on_each_pair's_order": {"agree": 3, "disagree": 0}, "mean_difference": -17.0, "mean_absolute_difference_as_percent_of_the_mean_size": 8.0, "mean_absolute_difference_in_changes_between_members_as_percent_of_their_mean_size": 5.7}, "LDA against r²SCAN+rVV10": {"on_each_member's_sign": {"agree": 3, "disagree": 0}, "on_each_pair's_order": {"agree": 3, "disagree": 0}, "mean_difference": -5.23, "mean_absolute_difference_as_percent_of_the_mean_size": 2.5, "mean_absolute_difference_in_changes_between_members_as_percent_of_their_mean_size": 1.5}, "HSE06 against r²SCAN+rVV10": {"on_each_member's_sign": {"agree": 3, "disagree": 0}, "on_each_pair's_order": {"agree": 3, "disagree": 0}, "mean_difference": -12.2, "mean_absolute_difference_as_percent_of_the_mean_size": 5.7, "mean_absolute_difference_in_changes_between_members_as_percent_of_their_mean_size": 5.5}}}, {"quantity": "the barrier to one step of the whole wall, in mJ/m²", "methods_and_checks": ["Plane-wave PAW DFT at 0 K in the DFT code. r²SCAN+rVV10, r²SCAN and PBEsol each have their own structures, and the LDA and HSE06 are single points on the first's, scaled to their own lattices. These barriers are for a periodic cell, and none has been checked against a measurement. In AlN eight defects' effects on one changed by 100% of their mean size, on average, in a cell of twice the area."], "members": [{"member": "−3%", "r²SCAN+rVV10": 540.3, "r²SCAN": 539.7, "PBEsol": 501.6, "LDA": 516.4, "HSE06": 539.1}, {"member": "0%", "r²SCAN+rVV10": 453.0, "r²SCAN": 453.9, "PBEsol": 415.8, "LDA": 427.6, "HSE06": 451.9}, {"member": "+3%", "r²SCAN+rVV10": 387.7, "r²SCAN": 390.4, "PBEsol": 349.0, "LDA": 358.8, "HSE06": 387.0}], "agreement": {"margin": 2.0, "all methods": {"on_each_member's_sign": {"agree": 3, "disagree": 0}, "on_each_pair's_order": {"agree": 3, "disagree": 0}}, "r²SCAN against r²SCAN+rVV10": {"on_each_member's_sign": {"agree": 3, "disagree": 0}, "on_each_pair's_order": {"agree": 3, "disagree": 0}, "mean_difference": 1.0, "mean_absolute_difference_as_percent_of_the_mean_size": 0.3, "mean_absolute_difference_in_changes_between_members_as_percent_of_their_mean_size": 2.2}, "PBEsol against r²SCAN+rVV10": {"on_each_member's_sign": {"agree": 3, "disagree": 0}, "on_each_pair's_order": {"agree": 3, "disagree": 0}, "mean_difference": -38.2, "mean_absolute_difference_as_percent_of_the_mean_size": 8.3, "mean_absolute_difference_in_changes_between_members_as_percent_of_their_mean_size": 1.0}, "LDA against r²SCAN+rVV10": {"on_each_member's_sign": {"agree": 3, "disagree": 0}, "on_each_pair's_order": {"agree": 3, "disagree": 0}, "mean_difference": -26.1, "mean_absolute_difference_as_percent_of_the_mean_size": 5.7, "mean_absolute_difference_in_changes_between_members_as_percent_of_their_mean_size": 3.3}, "HSE06 against r²SCAN+rVV10": {"on_each_member's_sign": {"agree": 3, "disagree": 0}, "on_each_pair's_order": {"agree": 3, "disagree": 0}, "mean_difference": -1.0, "mean_absolute_difference_as_percent_of_the_mean_size": 0.2, "mean_absolute_difference_in_changes_between_members_as_percent_of_their_mean_size": 0.3}}}]}